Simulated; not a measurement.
{"formula": "Ti3VIr2", "space_group": "P-3m1", "property": "plasma frequency and Fermi velocity", "method": {"name": "r²SCAN", "program": "The DFT code and BoltzTraP2 26.3.1", "known_error": "In our tests on 28 metals, its plasma frequencies missed the measured ones by 13% in the median and were mostly too high, most of all in the magnets Fe and FeSn, at 1.7 and 2.6 times the measured."}, "notes": ["BoltzTraP2 interpolated the bands from 238 irreducible k-points. The sums over the Fermi surface are at 300 K, without spin–orbit coupling. The plasma frequency is Drude's, unscreened. All electrons are taken to have one mean free path λ, which isn't calculated. Correlations that make electrons heavier are left out.", "These are the figures of the magnetic order that is given, and can change much with that order.", "The remaining notes are on the crystal's structure and ground state.", "r²SCAN can give a metal moments that are too large, or that the real one lacks, and can choose the wrong order."], "structure": {"cell": {"a": 4.384, "c": 5.315}, "sites": [["Ti", "1a", 0, 0, 0], ["Ti", "2d", "1/3", "2/3", 0.3365], ["V", "1b", 0, 0, 0.5], ["Ir", "2d", "1/3", "2/3", 0.8302]], "relaxed_in": "r²SCAN", "starting_structure": "a guess, made by putting other elements into another crystal's structure, and relaxing or resizing it with learned potentials"}, "values": {"plasma_frequency_eV": 3.4, "rms_fermi_velocity_1e5_m_per_s": 3.22, "resistivity_times_mean_free_path_1e-16_ohm_m2": 16.2, "lowest_plasma_frequency_eV": 3.37, "highest_plasma_frequency_eV": 3.42, "resistivity_times_mean_free_path_along_best_axis_1e-16_ohm_m2": 15.5, "resistivity_times_mean_free_path_along_worst_axis_1e-16_ohm_m2": 17.7, "spin_polarisation_of_current_percent": -2}, "ground_state": {"method": "r²SCAN", "program": "dft", "energy_above_hull_meV_per_atom": 0, "magnetic_order": "ferromagnetic"}, "notes_on_the_results": {"notes": ["The plasma frequency is 3.42 eV in the ab plane and 3.37 along c, with a root mean square of 3.40.", "The resistivity times λ is 15.5 × 10⁻¹⁶ Ω m² in the ab plane and 17.7 along c, with a harmonic mean of 16.2.", "The mean plasma frequency is 2.38 eV for the majority spin and 2.43 eV for the minority spin, which add in squares. In these sums the two spins have 0.08 and 0.55 states per eV and atom, with root-mean-square velocities of 6.31 and 2.46 × 10⁵ m/s. With one relaxation time, the current's spin polarisation is 2%, in favour of the minority spin."]}, "run_times": {"this_property": ["r²SCAN single point with band energies, 3 runs (6 atoms, 1,152 k-points, spin-polarised): from 14 s (bands at 101 k-points) to 17 s (bands at 320 k-points) on 16 vCPUs (AMD EPYC), summing to 48 s.", "BoltzTraP2, band interpolation and Boltzmann transport, 2 runs (6 atoms, 7 bands): 6 s (101 irreducible k-points) and 8 s (238 irreducible k-points) on 4 vCPUs (AMD EPYC).", "Together these used 14 vCPU-minutes."]}}